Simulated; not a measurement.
{"subject": "Segregation of Si to the Σ13 (510)[001] symmetric tilt boundary of Cu (fcc)", "series": ["Guests at the Σ13 (510)[001] symmetric tilt boundary of Cu (fcc), in which the guest changes", "Si at the grain boundaries of Cu (fcc), in which the boundary changes", "Si at the Σ13 (510)[001] symmetric tilt boundary of fcc metals, in which the host changes"], "method": "Plane-wave PAW r²SCAN, at a cutoff of 450 eV, with no spin–orbit coupling, zero-point energy or entropy. The periodic cell has 204 sites and one guest for every 0.98 nm² of the boundary, 9.1 Å from its images. Its size is fixed, and its second boundary, whose atoms are held, is 12.1 Å away. The learned potential PET-MAD proposed forms at the boundary from 72 starts. r²SCAN relaxed 7 of those forms, mostly the likeliest to be lowest. The perfect crystal, in a cell of 108 sites, was searched likewise. The starts had the guest both on sites and in holes, and an atom that it replaces goes to the perfect crystal. A guest beside a vacancy wasn't tried, and a large one may lie lower there. Relaxations ran to 0.015 eV/Å, looser than the program's default, on 4 k-points with a Gaussian smearing of 0.25 eV. Each energy is a single point on 25 k-points, at a smearing of 0.15 eV, with a search for lower electronic states, extrapolated to no smearing. In those the program solves a few k-points and interpolates to the rest, which isn't its default, and the search's trials take a coarser mesh. The other cells' meshes are about as dense. The other methods are such single points on r²SCAN's lowest structures, scaled to their own volume of Cu: PBEsol (360 eV, lengths × 0.9964) and RPBE (360 eV, lengths × 1.0269). Neighbours are an element's atoms up to 1.25 times as far as its nearest. A segregation energy is a form's energy less that of the guest's lowest form in the perfect crystal, so a negative one means that the boundary binds it. Whether the guest would dissolve or precipitate isn't tested.", "known_errors": "In our tests on 14 cases in metals, twice the area moved the lowest segregation energy by 0.04 eV on average (6% of the mean size, and at most 0.20 eV), and the change in the work of separation by 0.05 eV on average (5% of the mean size, and at most 0.39 eV). Harder searches on other potentials found a form over 0.05 eV lower, in the bulk or at the boundary, in none of 40 random cases, and on the faces in 1 of 40.", "lab_check": "This sort missed its lab check, of segregation energies in metals. Differences between guests' enthalpies in one metal were off by 0.43 eV, or 139% of their measured size. The median of three of our higher-energy boundaries stood for a polycrystal. Ours is the lowest site's energy at 0 K, while a measurement is made hot, and averages over many sites.", "clean_boundary": {"method": "r²SCAN", "crystal": "fcc", "sigma": 13, "disorientation_deg": 22.62, "energy_J_m2": 0.942, "excess_volume_A": 0.22, "work_of_separation_J_m2": 2.78, "roomiest_hole_radius_A": 2.04, "roomiest_hole_radius_in_the_bulk_A": 1.79, "repeat_in_coincidence_cells": 1, "found_by": "A search of 1,031 trials on interatomic potentials, ranked by the learned PET-MAD, varied the grains' slide, the boundary's number of atoms and its repeat, at the crystal's composition. r²SCAN relaxed the lowest candidates, and this is the lowest of those that ended soundly, or the simplest that ties with it. Another form lies within 3% of its energy."}, "in_the_perfect_crystal": [{"form": "in place of Cu", "r²SCAN": {"site_without_the_guest": {"neighbours": "12 Cu at a mean 2.53 Å", "Voronoi_volume_A3": 11.4}, "guest_to_neighbours_A": {"Cu": [2.52, 2.52, 2.52, 2.52, 2.52, 2.52, 2.52, 2.52, 2.52, 2.52, 2.52, 2.52]}, "guest_Voronoi_volume_A3": 11.3, "largest_move_of_the_host_A": 0.02, "guest_Bader_charge_e": 0.1}}], "at_the_boundary": [{"form": "in place of Cu, 1.2 Å from the plane", "such_places_per_nm2": 6.14, "r²SCAN": {"site_without_the_guest": {"neighbours": "10 Cu at a mean 2.48 Å", "Voronoi_volume_A3": 11.9}, "guest_to_neighbours_A": {"Cu": [2.28, 2.34, 2.38, 2.38, 2.38, 2.45, 2.55, 2.55, 2.61, 2.63]}, "guest_Voronoi_volume_A3": 11.4, "largest_move_of_the_host_A": 0.13, "guest_Bader_charge_e": 0.19, "segregation_energy_eV": -0.34}}, {"form": "in place of Cu, on the plane (the tightest site)", "such_places_per_nm2": 3.07, "r²SCAN": {"site_without_the_guest": {"neighbours": "10 Cu at a mean 2.41 Å", "Voronoi_volume_A3": 10.6}, "guest_to_neighbours_A": {"Cu": [2.34, 2.34, 2.35, 2.35, 2.36, 2.36, 2.4, 2.41, 2.48, 2.48]}, "guest_Voronoi_volume_A3": 10.4, "largest_move_of_the_host_A": 0.04, "guest_Bader_charge_e": 0.23, "segregation_energy_eV": -0.29}}, {"form": "interstitial, on the plane", "such_places_per_nm2": 3.07, "r²SCAN": {"nearest_site_of_the_clean_cell_A": 1.9, "guest_to_neighbours_A": {"Cu": [2.28, 2.31, 2.32, 2.32, 2.33, 2.33, 2.33, 2.47, 2.48, 2.75, 2.76]}, "guest_Voronoi_volume_A3": 10.1, "largest_move_of_the_host_A": 0.38, "guest_Bader_charge_e": 0.26, "segregation_energy_eV": -0.11}}, {"form": "in place of Cu, 2.8 Å from the plane", "such_places_per_nm2": 6.14, "r²SCAN": {"site_without_the_guest": {"neighbours": "12 Cu at a mean 2.55 Å", "Voronoi_volume_A3": 11.6}, "guest_to_neighbours_A": {"Cu": [2.38, 2.38, 2.43, 2.45, 2.45, 2.49, 2.51, 2.55, 2.56, 2.59, 2.59]}, "guest_Voronoi_volume_A3": 11.4, "largest_move_of_the_host_A": 0.24, "guest_Bader_charge_e": 0.15, "segregation_energy_eV": -0.08}}, {"form": "in place of Cu, 2.2 Å from the plane", "such_places_per_nm2": 6.14, "r²SCAN": {"site_without_the_guest": {"neighbours": "12 Cu at a mean 2.59 Å", "Voronoi_volume_A3": 12.0}, "guest_to_neighbours_A": {"Cu": [2.33, 2.38, 2.38, 2.47, 2.51, 2.51, 2.54, 2.54, 2.57, 2.62]}, "guest_Voronoi_volume_A3": 11.8, "largest_move_of_the_host_A": 0.26, "guest_Bader_charge_e": 0.14, "segregation_energy_eV": -0.08}}, {"form": "in place of Cu, 1.5 Å from the plane", "such_places_per_nm2": 6.14, "r²SCAN": {"site_without_the_guest": {"neighbours": "11 Cu at a mean 2.50 Å", "Voronoi_volume_A3": 11.7}, "guest_to_neighbours_A": {"Cu": [2.34, 2.34, 2.41, 2.41, 2.44, 2.5, 2.55, 2.56, 2.58, 2.62, 2.63]}, "guest_Voronoi_volume_A3": 11.4, "largest_move_of_the_host_A": 0.16, "guest_Bader_charge_e": 0.22, "segregation_energy_eV": -0.02}}, {"form": "in place of Cu, on the plane (the roomiest site)", "such_places_per_nm2": 3.07, "r²SCAN": {"site_without_the_guest": {"neighbours": "14 Cu at a mean 2.79 Å", "Voronoi_volume_A3": 14.6}, "guest_off_that_site_A": 0.46, "guest_to_neighbours_A": {"Cu": [2.49, 2.5, 2.53, 2.53, 2.6, 2.61, 2.62, 2.63, 2.7, 2.7]}, "guest_Voronoi_volume_A3": 13.8, "largest_move_of_the_host_A": 0.19, "guest_Bader_charge_e": 0.07, "segregation_energy_eV": 0.25}}], "lowest_form": {"segregation_energy_eV": {"r²SCAN": -0.34, "PBEsol": -0.33, "RPBE": -0.31}, "agreement": "The methods agree on the sign. In r²SCAN, PBEsol and RPBE the boundary binds the guest. They span 0.03 eV, or 9% of the largest."}, "cohesion": {"method": "The cell is parted at the weakest cut that was found for the clean boundary (others may be as weak) by 13 Å of vacuum, with a dipole correction, and relaxed. The change in the work of separation is the guest's energy on the faces less that in its lowest form at the boundary (Rice and Wang's measure), so a positive one strengthens it and a negative one embrittles it. This is ideal brittle parting, with no plasticity, and it matters only as far as the guest gathers there. r²SCAN relaxed 3 of the potential's forms on the faces.", "lab_check": "This sort passed its lab check, of the sign of a guest's effect on cohesion in metals. Most of those measurements are loose, and the size of the change is unchecked.", "with_the_guest_in_its_lowest_form_on_or_just_under_either_face": {"form": "added, 0.2 Å beyond the outermost plane of a face", "r²SCAN": {"guest_to_neighbours_A": {"Cu": [2.36, 2.36, 2.38, 2.39, 2.42, 2.42]}, "largest_move_of_the_host_A": 0.18, "guest_Bader_charge_e": 0.08, "change_in_work_function_eV": 0.15, "segregation_energy_eV": -0.45}, "change_in_work_of_separation_eV_per_guest": {"r²SCAN": -0.11, "PBEsol": -0.04, "RPBE": 0.04}, "at_this_coverage": {"r²SCAN": {"J_m2": -0.02, "percent_of_the_clean_work": -0.6}}, "agreement": "In r²SCAN it lowers the work of separation of the boundary. In PBEsol and RPBE the value is within 0.05 eV of zero. They span 0.15 eV, or 136% of the largest."}, "with_the_guest_left_where_that_cut_finds_it": {"form": "0.2 Å beyond the outermost plane of a face, with one Cu site left empty on the other face", "r²SCAN": {"site_without_the_guest": {"neighbours": "6 Cu at a mean 2.46 Å"}, "guest_to_neighbours_A": {"Cu": [2.36, 2.36, 2.38, 2.39, 2.42, 2.42]}, "largest_move_of_the_host_A": 0.18, "guest_Bader_charge_e": 0.08, "change_in_work_function_eV": 0.15, "segregation_energy_eV": -0.41}, "change_in_work_of_separation_eV_per_guest": {"r²SCAN": -0.08, "PBEsol": 0.0, "RPBE": 0.06}, "at_this_coverage": {"r²SCAN": {"J_m2": -0.01, "percent_of_the_clean_work": -0.5}}, "agreement": "The methods disagree on the sign. In r²SCAN it lowers the work of this parting, which isn't the easiest. In RPBE it raises the work of this parting, which isn't the easiest. In PBEsol the value is within 0.05 eV of zero. They span 0.14 eV, or 175% of the largest."}}, "structure": {"about": "The lowest form at the boundary, relaxed in r²SCAN, in Å, from the guest outwards. The boundary is normal to z.", "cell": [[10.727, 0.0, 0.0], [0.0, 9.116, 0.0], [0.0, 0.0, 24.288]], "atoms": "Si 0.00 0.00 0.00; Cu 0.00 -0.06 2.28; Cu -0.01 -2.11 -1.01; Cu 0.00 2.07 1.17; Cu 1.79 -0.40 -1.52; Cu -1.79 -0.40 -1.52; Cu 0.00 1.48 -1.95; Cu 1.81 1.77 -0.33; Cu -1.81 1.77 -0.33; Cu 1.78 -1.59 1.05; Cu -1.78 -1.59 1.09; Cu 0.00 -0.69 -3.27; Cu 3.64 -0.03 0.03; Cu -3.65 -0.03 0.03; Cu 0.00 -3.47 1.21; Cu -1.79 1.78 2.71; Cu 1.79 1.78 2.71; Cu 0.00 3.70 -0.58; Cu 0.00 -2.12 3.45; Cu 1.79 -3.71 -0.72; Cu -1.80 -3.71 -0.72; Cu 1.78 1.10 -3.64; Cu -1.79 1.10 -3.64; Cu 1.78 -2.43 -2.93; Cu -1.80 -2.43 -2.93; Cu 3.55 -0.03 2.35; Cu -3.55 -0.03 2.35; Cu 3.59 -2.12 -1.07; Cu -3.59 -2.12 -1.07; Cu 3.59 2.09 1.19; Cu -3.59 2.09 1.19; Cu -1.77 -0.39 3.93; Cu 1.77 -0.39 3.94; Cu 3.57 1.47 -1.98; Cu -3.58 1.47 -1.98; Cu 1.78 3.29 -2.30; Cu -1.79 3.29 -2.30; Cu -1.80 3.84 1.19; Cu 1.80 3.84 1.19; Cu 0.00 1.46 4.33; Cu 0.00 3.67 2.95; Cu -0.01 -4.09 -2.62; Cu 3.56 -0.69 -3.27; Cu -3.57 -0.69 -3.27; Cu -0.01 2.89 -4.02; Cu 3.57 -3.43 1.18; Cu -3.57 -3.43 1.18; Cu 1.78 -3.71 3.09; Cu -1.79 -3.71 3.09; Cu 3.57 3.68 -0.58; Cu -3.58 3.68 -0.59; Cu -3.57 -2.12 3.43; Cu 3.57 -2.12 3.43; Cu -0.01 0.74 -5.37; Cu 1.78 -1.00 -5.04; Cu -1.79 -1.00 -5.04; Cu -0.01 -2.73 -4.74; Cu 5.36 -0.38 -1.61; Cu 5.36 1.79 -0.35; Cu 0.00 -0.69 5.64; Cu 5.36 -1.61 1.27; Cu 3.57 1.47 4.34; Cu -3.57 1.47 4.34; Cu -3.58 3.68 2.96; Cu 3.58 3.69 2.96; Cu -1.79 3.29 4.67; Cu 1.78 3.29 4.67; Cu 3.57 -4.10 -2.63; Cu -3.58 -4.10 -2.63; Cu 1.78 -2.43 5.30; Cu -1.79 -2.43 5.30; Cu 3.57 2.89 -4.03; Cu -3.58 2.89 -4.03; Cu 5.36 1.77 2.72; Cu 1.78 1.10 6.01; Cu -1.79 1.10 6.01; Cu 0.00 -4.10 4.99; Cu 3.56 0.74 -5.37; Cu -3.58 0.73 -5.37; Cu 1.78 2.49 -5.75; Cu -1.80 2.49 -5.75; Cu 1.78 -4.47 -4.41; Cu -1.79 -4.47 -4.41; Cu 3.57 -2.73 -4.74; Cu -3.58 -2.73 -4.74; Cu 5.36 -3.72 -0.72; Cu 5.36 -2.43 -2.94; Cu 5.36 1.11 -3.66; Cu 5.36 -0.40 3.92; Cu 5.36 3.29 -2.31; Cu 3.57 -0.69 5.63; Cu -3.58 -0.69 5.63; Cu 5.36 3.85 1.19; Cu -0.01 -1.31 -6.85; Cu 0.00 2.89 6.39; Cu -5.36 -3.70 3.09; Cu 1.78 0.36 -7.15; Cu 3.57 -4.10 5.00; Cu -1.80 0.36 -7.15; Cu -3.58 -4.10 5.00; Cu 1.78 -3.04 -6.51; Cu -1.80 -3.04 -6.51; Cu 5.36 -1.00 -5.04; Cu -0.01 4.28 -6.13; Cu -0.01 -2.74 7.11; Cu 1.78 -1.00 7.41; Cu -1.79 -1.00 7.41; Cu -0.01 2.09 -7.47; Cu -0.01 0.74 7.74; Cu 3.57 -1.31 -6.85; Cu 5.36 3.29 4.68; Cu -3.58 -1.31 -6.85; Cu 3.57 2.89 6.40; Cu -3.58 2.89 6.40; Cu 5.36 -2.43 5.30; Cu 5.36 1.10 6.01; Cu 5.36 2.49 -5.75; Cu 5.36 -4.47 -4.42; Cu 3.57 4.28 -6.14; Cu -3.58 4.28 -6.14; Cu 1.78 -4.47 6.78; Cu -1.79 -4.47 6.78; Cu 3.57 -2.73 7.11; Cu -3.58 -2.73 7.11; Cu 3.56 2.09 -7.47; Cu 3.57 0.74 7.73; Cu -3.58 2.09 -7.48; Cu -3.58 0.74 7.73; Cu 1.78 2.49 8.12; Cu -1.79 2.49 8.12; Cu -0.01 -3.35 -8.21; Cu 1.78 3.91 -7.81; Cu -1.80 3.91 -7.81; Cu 5.35 0.36 -7.15; Cu 5.35 -3.04 -6.51; Cu 1.78 -1.61 -8.72; Cu -1.80 -1.61 -8.72; Cu -0.01 -0.03 -9.06; Cu 5.36 -1.00 7.40; Cu -0.01 -1.31 9.22; Cu 1.78 1.70 -9.19; Cu -0.01 4.28 8.50; Cu -1.80 1.70 -9.19; Cu 1.78 -3.04 8.88; Cu -1.80 -3.04 8.88; Cu 3.56 -3.34 -8.22; Cu -3.59 -3.34 -8.22; Cu 1.78 0.36 9.52; Cu -1.80 0.36 9.52; Cu 5.36 -4.47 6.78; Cu 3.56 -0.03 -9.06; Cu -3.59 -0.03 -9.06; Cu 3.57 -1.31 9.22; Cu -3.58 -1.31 9.22; Cu 5.36 2.49 8.11; Cu -0.01 2.09 9.84; Cu -0.01 3.61 -9.44; Cu 3.57 4.28 8.50; Cu -3.58 4.28 8.50; Cu 5.35 3.91 -7.81; Cu 5.35 -1.61 -8.72; Cu 1.78 -3.71 -9.81; Cu -1.80 -3.71 -9.81; Cu 3.57 2.09 9.84; Cu -3.59 2.09 9.84; Cu 3.56 3.61 -9.44; Cu -3.59 3.61 -9.44; Cu 5.35 1.70 -9.19; Cu 5.35 -3.04 8.88; Cu 5.35 0.36 9.52; Cu 1.78 3.90 10.17; Cu -1.80 3.90 10.17; Cu -0.01 1.54 -10.96; Cu -0.01 -3.35 10.58; Cu 1.78 -0.30 -10.96; Cu -1.80 -0.30 -10.96; Cu -0.01 -2.13 -10.96; Cu 1.78 -1.61 11.08; Cu -1.80 -1.61 11.08; Cu -0.01 -0.03 11.43; Cu 1.78 3.30 -10.96; Cu -1.80 3.30 -10.96; Cu 3.56 1.54 -10.96; Cu -3.59 1.54 -10.96; Cu 3.56 -3.34 10.58; Cu -3.59 -3.34 10.58; Cu 3.56 -2.13 -10.96; Cu -3.59 -2.13 -10.96; Cu 5.35 -3.71 -9.81; Cu 1.78 1.70 11.56; Cu -1.80 1.70 11.56; Cu 3.56 -0.03 11.43; Cu -3.59 -0.03 11.43; Cu 5.35 3.90 10.17; Cu 5.35 -0.30 -10.96; Cu -0.01 3.61 11.81; Cu 5.35 -1.61 11.08; Cu 5.35 3.30 -10.96; Cu 1.78 -3.71 -12.12; Cu -1.80 -3.71 -12.12; Cu 5.35 1.70 11.56; Cu 3.56 3.61 11.81; Cu -3.59 3.61 11.81; Cu 5.35 -3.71 -12.12"}, "run_times": ["relaxations with the learned potential PET-MAD, which propose the guest's sites, 3 runs (108 to 204 atoms): 118 to 661 s each on 16 vCPUs (AMD EPYC, Intel Xeon).", "r²SCAN relaxation, 4 runs (108 to 109 atoms): 94 to 186 s each on 8 vCPUs (AMD EPYC).", "r²SCAN single point, with a search for lower electronic states, in the DFT code, 2 runs (108 atoms): 354 to 399 s each on 16 vCPUs (AMD EPYC).", "PBEsol stresses of the perfect crystal, for its lattice, in the DFT code (1 atoms): 4 s on 16 vCPUs (AMD EPYC).", "PBEsol single point, with a search for lower electronic states, in the DFT code, 2 runs (108 atoms): 319 to 565 s each on 8 vCPUs (AMD EPYC).", "RPBE stresses of the perfect crystal, for its lattice, in the DFT code (1 atoms): 5 s on 16 vCPUs (AMD EPYC).", "RPBE single point, with a search for lower electronic states, in the DFT code, 2 runs (108 atoms): 466 to 529 s each on 8 vCPUs (AMD EPYC).", "r²SCAN relaxation, 14 runs (204 to 205 atoms): 178 to 682 s each on 16 vCPUs (AMD EPYC, Intel Xeon).", "r²SCAN single point, with a search for lower electronic states, in the DFT code, 2 runs (204 atoms): 47 to 78 s each on one H200.", "r²SCAN single point, with a search for lower electronic states, in the DFT code, 9 runs (204 to 205 atoms): 615 to 1,116 s each on 32 vCPUs (AMD EPYC, Intel Xeon).", "PBEsol single point, with a search for lower electronic states, in the DFT code, 2 runs (204 atoms): 1,333 to 1,430 s each on 16 vCPUs (Intel Xeon).", "RPBE single point, with a search for lower electronic states, in the DFT code, 2 runs (204 atoms): 722 to 913 s each on 16 vCPUs (AMD EPYC).", "PBEsol single point, with a search for lower electronic states, in the DFT code, 2 runs (204 to 205 atoms): 38 to 45 s each on one H100.", "PBEsol single point, with a search for lower electronic states, in the DFT code (204 atoms): 42 s on one H200.", "RPBE single point, with a search for lower electronic states, in the DFT code, 2 runs (204 to 205 atoms): 40 to 46 s each on one H100.", "RPBE single point, with a search for lower electronic states, in the DFT code (204 atoms): 38 s on one H200."]}